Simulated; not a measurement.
{"series": "Local modes of P_N–v_N in wurtzite GaN, by charge", "what_changes": "the charge", "about": "These values are gathered from the members' own records, and the series may have further members that aren't given here. A pair of members is compared in the methods that have both. The methods disagree on it if two put it in opposite orders, each by more than any stated margin, and it's otherwise too close to tell if one is within that margin. Signs are counted likewise. A percentage is null where the mean size is within the margin. Agreement between methods doesn't show that they're right.", "quantities": [{"quantity": "the harmonic wavenumber of the highest local vibrational mode of the defect's light atoms and their neighbours, in cm⁻¹", "methods_and_checks": ["Plane-wave PAW DFT in VASP, by finite displacements, in cells of 64 to 224 sites. Each method relaxes the defect itself, on one fixed lattice. A mode counts as local only outside the host's phonon bands, so a defect with none may still vibrate faster than one whose mode lies in a gap between them. Another method's value is for the mode that is highest in r²SCAN, though it may not be that method's own highest. It's r²SCAN's value times their ratio, which may be from a smaller cell or fewer k-points. A small v is a vacancy. For modes of heavier atoms, r²SCAN passed a check against 45 measured lines in semiconductors, with none in an oxide. It found no mode for one. Its harmonic values of the rest were 2.0% off on average and 9% at worst, and its changes between defects in one host were 8% off, with the right sign in 269 of the 270 that were over 3%. HSE06 was about 2% off, and PBEsol and RPBE 3 to 4% too low."], "members": [{"member": "-1", "note": "In r²SCAN it lies in the gap between the host's phonon bands, from 342 to 538 cm⁻¹. The light atom with the largest share is P (73%), which is nearest to Ga at 2.22 Å and Ga at 2.24 Å.", "r²SCAN": 454.0, "HSE06": 453.0, "PBEsol": 440.0, "RPBE": 448.0}, {"member": "0", "note": "In r²SCAN it lies in the gap between the host's phonon bands, from 342 to 538 cm⁻¹. The light atom with the largest share is P (74%), which is nearest to Ga at 2.21 Å and Ga at 2.23 Å.", "r²SCAN": 466.0, "HSE06": 467.0, "PBEsol": 453.0, "RPBE": 460.0}, {"member": "+1", "note": "In r²SCAN it lies in the gap between the host's phonon bands, from 342 to 538 cm⁻¹. The light atom with the largest share is P (72%), which is nearest to Ga at 2.20 Å and Ga at 2.21 Å.", "r²SCAN": 476.0, "HSE06": 475.0, "PBEsol": 462.0, "RPBE": 469.0}, {"member": "+3", "note": "In r²SCAN it lies in the gap between the host's phonon bands, from 342 to 538 cm⁻¹. The light atom with the largest share is P (45%), which is nearest to Ga at 2.18 Å and Ga at 2.20 Å.", "r²SCAN": 513.0, "HSE06": 510.0, "PBEsol": 496.0, "RPBE": 502.0}], "agreement": {"margin": 10.0, "all methods": {"on_each_member's_sign": {"agree": 4, "disagree": 0}, "on_each_pair's_order": {"agree": 5, "disagree": 0, "too_close_to_tell": 1}}, "HSE06 against r²SCAN": {"on_each_member's_sign": {"agree": 4, "disagree": 0}, "on_each_pair's_order": {"agree": 5, "disagree": 0, "too_close_to_tell": 1}, "mean_difference": -1.0, "mean_absolute_difference_as_percent_of_the_mean_size": 0.3, "mean_absolute_difference_in_changes_between_members_as_percent_of_their_mean_size": 6.4}, "PBEsol against r²SCAN": {"on_each_member's_sign": {"agree": 4, "disagree": 0}, "on_each_pair's_order": {"agree": 5, "disagree": 0, "too_close_to_tell": 1}, "mean_difference": -14.5, "mean_absolute_difference_as_percent_of_the_mean_size": 3.0, "mean_absolute_difference_in_changes_between_members_as_percent_of_their_mean_size": 6.4}, "RPBE against r²SCAN": {"on_each_member's_sign": {"agree": 4, "disagree": 0}, "on_each_pair's_order": {"agree": 5, "disagree": 0, "too_close_to_tell": 1}, "mean_difference": -7.5, "mean_absolute_difference_as_percent_of_the_mean_size": 1.6, "mean_absolute_difference_in_changes_between_members_as_percent_of_their_mean_size": 8.6}}}]}